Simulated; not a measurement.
{"reaction": "OsO4 + HCl → OsO3(OH)Cl", "what": "Addition in the gas: the H–Cl bond of HCl adds across Os=O, with Cl going to Os.", "about": "One reaction of two uncharged molecules in the gas. The first is a precursor for atomic layer or chemical vapour deposition, a fragment of one or the product of its earlier exchanges, and the other a co-reactant, etchant, by-product or radical that it may meet. Such reactions run where doses overlap, and are only analogues of those on a surface. The reaction was listed by rule, so the same pair may react faster in another way, and its molecules may never have been made. Each is taken as a monomer, though some, such as BH3 and many of Al's, dimerise. Formulas show which atoms are joined, and no multiple bonds.", "method": {"program": "PySCF 2.15.1, in Gaussian basis sets with density fitting. Elements beyond Kr have scalar-relativistic core potentials, and lighter ones no relativity.", "search": "The learned potential OrbMol-v2 searched each molecule's shapes, conformers and spins. It sought the path from random guesses with the bonds half made, and by drawing the free molecules together, and followed each saddle down on both sides. Isomers of one complex are taken to interconvert freely.", "structures": "The lowest few forms of each molecule and the lowest path's saddles were relaxed in ωB97X-D3(BJ), in def2-TZVP with def2-SVP on C and H. So were that path's intermediates, and the reactants' complex and the deepest one where the potential binds them by over 34 kJ/mol, in one whole spin. That functional also gave the harmonic vibrations (by finite differences), the dipoles, the Mayer bond orders and the Hirshfeld charges, whose free atoms are spherical, spin-restricted Hartree–Fock ones.", "energies": "Single points on those structures in def2-TZVPD, with no counterpoise correction. ωB97M-V is the main method, and each molecule has the spin that is lowest in it. Open shells are unrestricted, and so is a singlet saddle, pair's complex or molecule with a partly filled d shell, where ωB97X-D3(BJ) finds that lower. Those states were tested for stability only in that functional, from which the others start. The d⁰ molecules of Cr, Ru and Os were tested too, unless a doubt says otherwise, but are taken as open shells only where all four functionals prefer that by 8 kJ/mol or more, since exact exchange favours it. Other singlet molecules are restricted and untested. r²SCAN has no exact exchange, and usually puts barriers too low. Spin–orbit coupling is left out, but for the levels of free O, OH and halogen atoms, which are from separate first-order PBE0 runs in our DFT code.", "CCSD(T)": "On restricted Hartree–Fock orbitals with a frozen core, in def2-TZVPP, plus MP2's change on going to def2-QZVPP. It isn't extrapolated to a complete basis. Transition metals' outer s and p shells, and the d shells of Ga to Br and In to I, are correlated in these valence bases with no counterpoise correction, which overbinds their saddles and complexes (by up to 26 kJ/mol, or 39%, in a few tests in MP2).", "thermal_terms": "Ideal gases at 1 bar, of rigid rotors with unscaled harmonic vibrations, each in one conformer. The entropy of modes under about 100 cm⁻¹ is damped by Grimme's formula. All the methods share these terms.", "rates": "Transition-state theory from the free reactants over each saddle, with Eckart's tunnelling. That is in series with their meeting, as hard spheres 5 Å across, and with the products' parting, by detailed balance with such a meeting (or for a single product, with its falling apart at kT/h). They're forward rates, in the limit of high pressure, with any complex in a steady state. An error of 10 kJ/mol changes one eightfold at 300 °C. The shared entropies' error can be tenfold too, and isn't in the spread."}, "known_errors": ["Against measurements on small molecules, ωB97M-V missed three of our five marks. Its reaction enthalpies are off by 7 kJ/mol on average (8%) in 27 cases with no transition metal, which passed, and by 20 (24%) in 14 with one, which missed. Its 16 rates of abstraction are off threefold on average, which passed. Its 12 other rates are off twentyfold, and their changes between like cases by 106%, which missed. The worst are its only two of transition metals: Ti(NMe2)4 with NH3 is ten million times too slow, for no known reason, and Fe(CO)4 with H2, which changes spin, 20,000 times too fast. Its 20 activation energies are off by 7 kJ/mol (42%), which missed. In that order CCSD(T), which lacks that Ti case, is off by 6%, 16%, elevenfold, eightfold and 21%. Four more cases have no calculated rate. Nearly all the rates are of silanes and germanes, and none is of Mo, W, Ru, Rh or Ir, nor of an exchange between centres, a silylation, an addition to an oxo or a transfer of O.", "In 47 random cases with a rate, most of them small, a separate search from other random starts gave one over ten times higher in 1 (2%), by 300,000 times, and over ten times lower in 2.", "DFT refines only the potential's lowest saddle for a stage, unless that fails. "], "molecules": {"OsO4": {"spin": "singlet", "charges_e": ["Os +0.97"], "dipole_D": 0.0, "symmetry_number": 12}, "HCl": {"spin": "singlet", "reacting_bonds": ["H–Cl 1.28 Å, order 0.99"], "dipole_D": 1.26, "symmetry_number": 1}, "OsO3(OH)Cl": {"spin": "singlet", "reacting_bonds": ["Os–Cl 2.41 Å, order 0.78", "H–O 0.97 Å, order 0.93"], "charges_e": ["Os +0.91"], "dipole_D": 0.68, "symmetry_number": 1}}, "the_parted_bond_in_the_product": "H–Cl 2.21 Å, order 0.05", "reaction_enthalpy_at_298_K_kJ_mol": {"ωB97M-V": 60.6, "PW6B95-D3(BJ)": 56.8, "PBE0-D3(BJ)": 53.3, "r²SCAN-D4": 48.6, "CCSD(T)": 54.5, "range": "12.0 kJ/mol, 22% of their mean size", "signs": "agree"}, "of_which_zero_point_kJ_mol": 16.2, "reaction_entropy_at_298_K_J_mol_K": -124.9, "ωB97M-V_reaction_free_energy_at_1_bar_kJ_mol": {"100 °C": 107.4, "200 °C": 120.2, "300 °C": 132.8, "400 °C": 145.4}, "paths": [{"whole_spin": "singlet", "tries": 192, "path": "The lowest found. A lower one may exist.", "stages": [{"saddle_between": "the reactants' complex and the product, by descents in DFT", "imaginary_mode_cm-1": "1053i", "enthalpy_over_the_free_reactants_at_298_K_kJ_mol": {"ωB97M-V": 91.4, "PW6B95-D3(BJ)": 87.5, "PBE0-D3(BJ)": 78.2, "r²SCAN-D4": 68.4, "CCSD(T)": 89.8, "range": "23.0 kJ/mol, 28% of their mean size", "signs": "agree"}, "of_which_zero_point_kJ_mol": 1.0, "entropy_at_298_K_J_mol_K": -129.2, "parting": ["H–Cl 1.60 Å, order 0.47"], "forming": ["Os–Cl 2.74 Å, order 0.45", "H–O 1.17 Å, order 0.50"], "charge_on_the_first_reactants_atoms_e": 0.13, "structure_Å": "Os 0.00 0.00 0.00; O 0.12 1.66 0.18; O 1.45 -0.46 -0.69; O -0.27 -0.47 1.70; O -1.28 -0.23 -1.05; Cl -0.27 -2.71 0.33; H -0.34 -1.62 1.51"}]}], "rates": {"°C": [100, 200, 300, 400], "log10_rate_constant_cm3_per_molecule_and_s": {"ωB97M-V": [-25.6, -22.9, -21.0, -19.7], "PW6B95-D3(BJ)": [-25.1, -22.4, -20.7, -19.4], "PBE0-D3(BJ)": [-23.8, -21.4, -19.8, -18.7], "r²SCAN-D4": [-22.4, -20.3, -18.9, -17.9], "CCSD(T)": [-25.4, -22.7, -20.9, -19.6], "range": [3.2, 2.6, 2.1, 1.8]}, "ωB97M-V_log10_chance_per_collision": [-16.2, -13.5, -11.7, -10.4], "ωB97M-V_limited_at_300_°C_by": "a saddle", "ωB97M-V_tunnelling_factor_at_the_highest_saddle": [2.1, 1.6, 1.4, 1.3]}, "doubts": ["A single product has to lose its energy in collisions, so at a reactor's low pressure the rate can be far lower, or the product may fall apart in another way."], "run_times": ["search over shapes, conformers and spins, with the learned potential OrbMol-v2, 3 runs (2 to 7 atoms): 10 to 34 s each on 4 vCPUs (AMD EPYC).", "ωB97X-D3(BJ) relaxations and vibrations, and single points in four functionals, in PySCF, 4 runs (5 to 7 atoms): 267 to 2,212 s each on 8 vCPUs (AMD EPYC, Intel Xeon).", "ωB97X-D3(BJ) relaxations and vibrations, and single points in four functionals, in PySCF (2 atoms): 8 s on 4 vCPUs (AMD EPYC).", "search for a reaction's path, with the learned potential OrbMol-v2, 2 runs (7 atoms): 130 to 175 s each on 16 vCPUs (AMD EPYC, Intel Xeon).", "ωB97X-D3(BJ) saddle search and vibrations, and single points in four functionals, in PySCF (7 atoms): 608 s on 8 vCPUs (AMD EPYC).", "CCSD(T) in a triple-zeta basis, and MP2 in that and a quadruple-zeta one, in PySCF, 3 runs (5 to 7 atoms): 226 to 686 s each on 8 vCPUs (AMD EPYC, Intel Xeon).", "CCSD(T) in a triple-zeta basis, and MP2 in that and a quadruple-zeta one, in PySCF (2 atoms): 4 s on 4 vCPUs (AMD EPYC)."]}